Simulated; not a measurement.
{"formula": "Cm(SO4)Cl", "space_group": "P2_1/c", "property": "Bader charges", "method": {"name": "r²SCAN, with Bader's analysis of the density", "program": "our DFT code", "known_error": "In our tests on over 100 crystals, our DFT code's and VASP's mean charges of an element differed by 0.01 e in the median, and by about 0.3 e at most, in perchlorates, where our DFT code's match a calculation with all the electrons."}, "notes": ["A Bader charge is not an oxidation state: in a salt it's usually smaller, and in an alloy it also counts how the atoms share the space.", "Our own script averages the atoms' charges, and gives any maximum of the density on a bond between two like atoms of a non-metal or metalloid to those atoms.", "The values leave out spin–orbit coupling.", "The remaining notes are on the crystal's structure and ground state.", "Nearly all the compounds of Cm from which the hull is built are copies of like elements' compounds, so a missing competing phase is likelier than usual.", "The gap in r²SCAN is typically 20 to 30% too narrow, by our tests.", "With spin–orbit coupling a gap in r²SCAN is usually too narrow, so it needn't be nearer the real one than the gap without.", "r²SCAN can choose the wrong magnetic order, or give one to a crystal that really has none."], "caution": "The crystal's structure or ground state is in some doubt; see the notes after the results.", "values": {"mean_charges_e": {"Cm": 2.26, "S": 4.11, "Cl": -0.69, "O": -1.42}, "mean_basin_volumes_Å3": {"Cm": 16.9, "S": 3.4, "Cl": 26.6, "O": 14.1}}, "structure": {"cell": {"a": 6.625, "b": 8.01, "c": 8.553, "beta": 114.02}, "sites": [["Cm", "4e", 0.1128, 0.1937, 0.223], ["S", "4e", 0.2796, 0.5817, 0.0687], ["Cl", "4e", 0.2299, 0.0385, 0.971], ["O", "4e", 0.1315, 0.6865, 0.1189], ["O", "4e", 0.1731, 0.5809, 0.8754], ["O", "4e", 0.2911, 0.0912, 0.6277], ["O", "4e", 0.4988, 0.6555, 0.1266]], "relaxed_in": "r²SCAN", "starting_structure": "a guess, made by putting other elements into another crystal's structure, with its cell estimated from like compounds, by learned potentials and a fit to DFT's volumes"}, "ground_state": {"method": "r²SCAN", "program": "our DFT code", "energy_above_hull_meV_per_atom": 0, "magnetic_order": "antiferromagnetic", "kind_of_order_is_decided_in_this_method": false}, "notes_on_the_results": {"notes": ["The remaining notes are on the crystal's structure and ground state.", "The magnetic order is undecided, since the lowest states are too close to rank with confidence.", "The gap depends on the order: in r²SCAN and on the same k-points, another state, with a net moment of 3.5 μB per formula unit, has a gap that is 0.13 eV narrower."]}, "run_times": {"this_property": ["Our DFT code, r²SCAN single point with Bader charges (28 atoms, 96 k-points, spin-polarised): 1.7 min on 16 vCPUs (Intel Xeon)."]}}